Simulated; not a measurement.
{"property": "cleavage with guests", "host": "Cu", "host_structure": "fcc", "plane": "(1 0 0)", "guest": "Si on Cu sites", "coverage": "3.92 per nm², which is 1 in 4 of the plane's own cells", "series": ["The cleavage of fcc Cu on (1 0 0), with guests on Cu sites, 1 in 4 cells", "The cleavage of fcc Cu on (1 0 0), with Si on Cu sites"], "definition": "The guests lie in an ordered sheet at the cut. The work of separation is the energy to part the crystal at a cut, per unit area, and so is the sum of the two new faces' energies. The rigid one moves the two sides apart with no atom relaxed, and the traction is its slope with the opening. The relaxed work's change for each guest is the guest's energy on the new face less that in the crystal, which is the segregation energy in Rice and Wang's theory of embrittlement. A negative one weakens the crystal. The number of guests is fixed, as in a fast fracture, and every cell is neutral. The relaxed work takes them from their lowest form in the crystal to their lowest on a face, and the rigid one parts the crystal as it has relaxed around them. The rigid values are those of one cut. The cut one layer further along, or one that leaves the guests on the other half, can be weaker. Other defects of the same atoms in the crystal, such as an interstitial guest beside a vacancy, weren't searched, and may be lower. The z axis is the plane's normal, so a slab's upper face is (1 0 0).", "method": "r²SCAN in VASP 6.6.1 (a patched build), on 32 sites that are 14.3 Å thick, in a cell of 5.05 × 5.05 Å, with about 12.5 Å of vacuum once they're apart. The learned potential PET-MAD ranked the plane's cuts, of which r²SCAN's lowest was taken, and searched the clean faces for a reconstruction in this cell. It then relaxed the guest from the faces' outermost Cu sites, and from each sort of Cu site in the crystal, in 22 relaxations. r²SCAN relaxed the lowest forms, and every value and structure here is DFT's. In the crystal the plane's lattice and the cell's lean were held, and its height relaxed on the coarser mesh, so the traction at no opening isn't quite zero. The guest was given no moment of its own in its relaxations. Proposed forms in which a layer peels off, or a whole dense plane of a clean face slides onto other sites, were left out, since in a metastable crystal they begin another phase. The slab's middle, with 8 of its atoms, was held as in the crystal. The rest was relaxed on 36 k-points, and the energy is on 121 k-points, with Methfessel–Paxton smearing of 0.3 eV and, where its faces differ, a dipole correction. A relaxation had that only if the slab has a gap and its two vacuum levels differ by over 1 eV. The closed cell has the same points in the plane, and its cut was opened by lengthening its third vector, with fewer points along that as it opens, which can move the curve's tail by up to 3% of the work. All values are from plane waves to 600 eV and the PAW datasets Cu_GW and Si. Stresses were corrected for the basis's Pulay stress. The clean cells were run without spin. PBEsol, RPBE and r²SCAN+rVV10 repeated the key energies, and the traction at r²SCAN's peak, as single points on its structures, strained to their own lattices, but for r²SCAN+rVV10, which is on r²SCAN's. The other functionals had the starting moments of r²SCAN's magnetic states, and tried no others. Bader's charges are from critic2. Neighbours are listed out to 3.08 Å, or to 1.22 times the nearest one's distance if that is more, and gaps are those on the k-mesh. There is no spin–orbit coupling, zero-point motion or temperature.", "known_errors": "On the cases calculated so far, the main method missed its check against published measurements, most of them taken from abstracts or at second hand: against solutes' measured enthalpies of segregation to elements' surfaces, the sign was right in 63 of 69. The size was off by 85% (0.33 eV) at the median of 30, and typically 1.7 times the measured one, and the order was right in 87% of the pairs whose measurements differ by over 30%. In a few tests, a finer k-mesh, a thicker slab or single points in a second code, our DFT code, moved a guest's change in the relaxed work by about 0.01 eV, or under 1% of its cell's work. A harder search of 9 random cases moved none by over 0.01 eV. Those forms are included, but a face, or a guest on a site, may have a lower one too. The changes in the rigid work and the traction depend far more on the guest's form, and on how it lies to the cut: with N in AlN, two equally low forms give the first as 0.0 and −1.0 eV. ", "change_in_the_relaxed_work_eV_per_guest": {"r2SCAN": -0.29, "PBEsol": -0.24, "RPBE": -0.16, "r2SCAN+rVV10": -0.33}, "agreement_on_that_change": "The methods agree on the sign. They span 0.17 eV, or 67% of their mean size.", "change_in_the_relaxed_work_percent": {"r2SCAN": -5.3, "PBEsol": -4.2, "RPBE": -3.7, "r2SCAN+rVV10": -5.1}, "change_in_the_rigid_work_eV_per_guest": {"r2SCAN": -0.26, "PBEsol": -0.21, "RPBE": -0.12, "r2SCAN+rVV10": -0.29}, "change_in_the_peak_traction_percent": {"r2SCAN": -2.2, "PBEsol": -2.8, "RPBE": -0.9, "r2SCAN+rVV10": -2.7}, "agreement_on_the_traction's_change": "A method is within 1.5 percentage points of zero, so the sign is unsure. The methods span 1.9 percentage points, or 88% of their mean size.", "relaxed_work_of_separation_J_per_m2": {"with_guests": {"r2SCAN": 3.3, "PBEsol": 3.49, "RPBE": 2.4, "r2SCAN+rVV10": 3.86}, "clean": {"r2SCAN": 3.48, "PBEsol": 3.64, "RPBE": 2.49, "r2SCAN+rVV10": 4.07}}, "peak_traction_GPa": {"with_guests": {"r2SCAN": 23.0, "PBEsol": 24.2, "RPBE": 18.1, "r2SCAN+rVV10": 24.6}, "clean": {"r2SCAN": 23.5, "PBEsol": 24.9, "RPBE": 18.2, "r2SCAN+rVV10": 25.2}}, "cut": {"bonds_broken_in_the_cell": "16 Cu–Cu of 2.53 Å", "outermost_atoms": "4 Cu on both faces", "gap_between_its_atomic_planes_ang": 1.79}, "perfect_crystal_r2SCAN": {"space_group": "Fm-3m (225)", "conventional_cell_to_which_the_indices_refer": {"a_ang": 3.573}, "atoms": [{"element": "Cu", "neighbours_ang": "12 Cu at 2.527", "bader_charge_e": 0.0}]}, "guest_in_the_crystal_r2SCAN": {"distance_from_the_cut's_middle_ang": 0.9, "neighbours_ang": "12 Cu at 2.528", "bader_charge_e": 0.12, "expansion_along_the_normal_on_the_coarser_mesh_ang": 0.08, "that_on_the_finer_mesh_estimated_from_its_remaining_stress_ang": 0.04, "starts_on_the_coarser_mesh": [{"start": "one of the search's", "ended": "as the one given"}], "structure": {"cell_ang": [[5.053, 0.0, 0.0], [0.0, 5.053, 0.0], [0.0, 0.0, 14.376]], "atoms_ang": ["Cu 1.255 1.255 0.902", "Cu 2.527 2.527 2.689", "Cu 3.787 3.787 4.501", "Cu 5.053 5.053 6.290", "Cu 6.320 6.320 8.078", "Cu 7.580 7.580 9.890", "Cu 8.852 8.852 11.677", "Cu 1.255 3.798 0.902", "Cu 2.527 5.053 2.707", "Cu 3.787 6.320 4.501", "Cu 5.053 7.580 6.290", "Cu 6.320 8.840 8.078", "Cu 7.580 10.107 9.872", "Cu 8.852 11.362 11.677", "Cu 10.107 12.634 13.478", "Cu 3.798 1.255 0.902", "Cu 5.053 2.527 2.707", "Cu 6.320 3.787 4.501", "Cu 7.580 5.053 6.290", "Cu 8.840 6.320 8.078", "Cu 10.107 7.580 9.872", "Cu 11.362 8.852 11.677", "Cu 12.634 10.107 13.478", "Cu 3.798 3.798 0.902", "Cu 5.053 5.053 2.736", "Cu 6.320 6.320 4.501", "Cu 7.580 7.580 6.290", "Cu 8.840 8.840 8.078", "Cu 10.107 10.107 9.843", "Cu 11.362 11.362 11.677", "Cu 12.634 12.634 13.478", "Si 10.107 10.107 13.478"]}}, "guest_on_a_face_r2SCAN": {"face": "upper", "height_over_the_host's_outermost_atom_ang": -0.06, "neighbours_ang": "4 Cu at 2.475, 4 Cu at 2.528", "bader_charge_e": -0.02, "work_function_eV": {"upper_face": 4.55, "lower_face": 4.52}, "starts_on_the_coarser_mesh": [{"start": "one of the search's", "ended": "as the one given"}], "structure": {"cell_ang": [[5.053, 0.0, 0.0], [0.0, 5.053, 0.0], [0.0, 0.0, 25.0]], "atoms_ang": ["Cu 1.265 1.265 6.292", "Cu 2.527 2.527 8.022", "Cu 3.789 3.789 9.820", "Cu 5.053 5.053 11.610", "Cu 6.317 6.317 13.397", "Cu 7.580 7.580 15.189", "Cu 8.846 8.846 16.983", "Cu 1.265 3.789 6.292", "Cu 2.527 5.053 8.021", "Cu 3.789 6.317 9.820", "Cu 5.053 7.580 11.610", "Cu 6.317 8.844 13.397", "Cu 7.580 10.107 15.180", "Cu 8.846 11.368 16.983", "Cu 10.107 12.634 18.763", "Cu 3.788 1.265 6.292", "Cu 5.053 2.527 8.021", "Cu 6.317 3.789 9.820", "Cu 7.580 5.053 11.610", "Cu 8.843 6.317 13.397", "Cu 10.107 7.580 15.180", "Cu 11.367 8.846 16.983", "Cu 12.633 10.107 18.763", "Cu 3.788 3.789 6.292", "Cu 5.053 5.053 8.023", "Cu 6.317 6.317 9.820", "Cu 7.580 7.580 11.610", "Cu 8.843 8.844 13.397", "Cu 10.107 10.107 15.187", "Cu 11.367 11.368 16.983", "Cu 12.633 12.634 18.717", "Si 10.107 10.107 18.700"]}}, "clean_slab_r2SCAN": {"work_function_eV": 4.56, "largest_move_from_the_crystal's_sites_ang": 0.03}, "rigid_opening_with_guests_r2SCAN": {"columns": ["opening_ang", "energy_J_per_m2", "traction_GPa"], "rows": ["0 | 0.0 | 1.45", "0.25 | 0.279 | 18.1", "0.45 | 0.694 | 22.4", "0.55 | 0.921 | 23.0", "0.65 | 1.149 | 22.5", "0.9 | 1.675 | 19.5", "1.4 | 2.447 | 11.7", "2.2 | 3.037 | 4.31", "apart | 3.35 | –"]}, "rigid_opening_clean_r2SCAN": {"columns": ["opening_ang", "energy_J_per_m2", "traction_GPa"], "rows": ["0 | 0.0 | 0.1", "0.25 | 0.249 | 17.7", "0.45 | 0.664 | 22.7", "0.58 | 0.967 | 23.5", "0.65 | 1.13 | 23.3", "0.9 | 1.684 | 20.7", "1.4 | 2.515 | 12.8", "2.2 | 3.167 | 4.8", "apart | 3.513 | –"]}, "run_times": ["r²SCAN relaxation of the crystal, in VASP (1 atoms): 227 s on 16 vCPUs (AMD EPYC).", "a search of cuts and their faces on the learned potential PET-MAD (8 atoms): 60 s on 16 vCPUs (AMD EPYC).", "r²SCAN relaxation of a slab, in VASP (8 atoms): 139 s on 16 vCPUs (AMD EPYC).", "r²SCAN relaxation of a slab, from a shake, in VASP (8 atoms): 301 s on 16 vCPUs (AMD EPYC).", "a search of faces in a wider cell on the learned potential PET-MAD (32 atoms): 388 s on 16 vCPUs (AMD EPYC).", "r²SCAN relaxation of a slab, in VASP, 2 runs (32 atoms): 688 to 767 s each on 32 vCPUs (AMD EPYC, Intel Xeon).", "r²SCAN relaxation of a slab, from a shake, in VASP (32 atoms): 2,096 s on 32 vCPUs (AMD EPYC).", "a search of a guest's sites on the learned potential PET-MAD (32 atoms): 80 s on 16 vCPUs (Intel Xeon).", "r²SCAN single point of the closed cell, in VASP, 3 runs (32 atoms): 608 to 689 s each on 32 vCPUs (AMD EPYC).", "r²SCAN single point of a slab, in VASP, 4 runs (32 atoms): 613 to 891 s each on 32 vCPUs (AMD EPYC, Intel Xeon).", "r²SCAN single point of a partly opened cut, in VASP, 14 runs (32 atoms): 415 to 800 s each on 32 vCPUs (AMD EPYC).", "PBEsol relaxation of the crystal, in VASP (1 atoms): 38 s on 16 vCPUs (AMD EPYC).", "PBEsol single point of the closed cell, in VASP, 2 runs (32 atoms): 449 to 482 s each on 32 vCPUs (AMD EPYC).", "PBEsol single point of a slab, in VASP, 4 runs (32 atoms): 492 to 573 s each on 32 vCPUs (AMD EPYC, Intel Xeon).", "PBEsol single point of a partly opened cut, in VASP, 2 runs (32 atoms): 288 to 432 s each on 32 vCPUs (AMD EPYC).", "RPBE relaxation of the crystal, in VASP (1 atoms): 43 s on 16 vCPUs (AMD EPYC).", "RPBE single point of the closed cell, in VASP, 2 runs (32 atoms): 410 to 580 s each on 32 vCPUs (AMD EPYC).", "RPBE single point of a slab, in VASP, 4 runs (32 atoms): 596 to 746 s each on 32 vCPUs (AMD EPYC, Intel Xeon).", "RPBE single point of a partly opened cut, in VASP, 2 runs (32 atoms): 307 to 330 s each on 32 vCPUs (Intel Xeon).", "r²SCAN+rVV10 single point of the closed cell, in VASP, 2 runs (32 atoms): 825 to 829 s each on 32 vCPUs (AMD EPYC, Intel Xeon).", "r²SCAN+rVV10 single point of a slab, in VASP, 4 runs (32 atoms): 740 to 994 s each on 32 vCPUs (AMD EPYC, Intel Xeon).", "r²SCAN+rVV10 single point of a partly opened cut, in VASP, 2 runs (32 atoms): 972 to 1,058 s each on 32 vCPUs (AMD EPYC, Intel Xeon).", "r²SCAN relaxation of the crystal with its guest, in VASP (32 atoms): 531 s on 32 vCPUs (AMD EPYC)."]}